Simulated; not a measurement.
{"formula": "Fr2GeP2", "space_group": "Ibam", "property": "relaxed structure and formation energy", "method": {"name": "r²SCAN+rVV10", "program": "dft", "known_error": "On compounds with a large volume per atom in our tests, it missed measured formation enthalpies by 0.06 eV per atom and volumes by 1.7% on average."}, "notes": ["A learned potential took the relaxation's first steps, and DFT finished it. No distortion of lower symmetry was looked for, except any that an order of spins or orbitals brings, so the crystal may be unstable against one.", "The values with spin–orbit coupling rest on a further run, with no atom moved. All the others leave it out.", "The hull is built from a list of measured and predicted phases of these elements, in the same method. Most of those were relaxed by a learned potential and then loosely by DFT, which in a few left the potential's cell as it was.", "Our list of phases has no other structure of this formula, so none was compared.", "Nearly all the compounds of Fr from which the hull is built are copies of like elements' compounds, so a missing competing phase is likelier than usual.", "Francium has no stable isotope, so this crystal is radioactive.", "The gap in r²SCAN+rVV10 is typically 20 to 30% too narrow, by our tests."], "structure": {"cell": {"a": 7.554, "b": 14.504, "c": 6.4}, "sites": [["Fr", "8j", 0.1659, 0.3503, 0], ["Ge", "4a", 0, 0, 0.25], ["P", "8j", 0.1566, 0.0879, 0]], "relaxed_in": "r²SCAN+rVV10", "before_relaxation": {"source": "a guess, made by putting other elements into another crystal's structure, with its cell estimated from like compounds, by learned potentials and a fit to DFT's volumes", "space_group": "Ibam", "cell": {"a": 7.674, "b": 14.582, "c": 6.485}, "sites": [["Fr", "8j", 0.1663, 0.3537, 0], ["Ge", "4a", 0, 0, 0.25], ["P", "8j", 0.1552, 0.0896, 0]]}}, "values": {"formation_energy_eV_per_atom": -0.478, "energy_above_hull_meV_per_atom": 0, "band_gap_eV": 1.27, "gap_is_direct": false, "least_direct_gap_eV": 1.73, "density_g_per_cm3": 5.5, "volume_Å3_per_atom": 35.06, "magnetic_order": "none", "formation_energy_with_spin_orbit_eV_per_atom": -0.483, "band_gap_with_spin_orbit_eV": 1.28, "least_direct_gap_with_spin_orbit_eV": 1.73, "dimensions_of_bonding": 3, "is_polar": false, "nearest_neighbours_Å": {"Ge–P": 2.36, "Fr–P": 3.58}, "neighbours": {"Fr": "6 P at 3.58 to 3.95 Å and 2 Ge at 3.69 Å", "Ge": "4 P at 2.36 Å [GeP₄ tetrahedron, angles 95 to 120°]", "P": "2 Ge at 2.36 Å (85° apart) and 6 Fr at 3.58 to 3.95 Å"}, "shortest_distances_of_other_pairs_Å": {"Ge–Ge": 3.2}, "lowest_mixture_of_other_formulas": [{"formula": "Fr2P3", "space_group": "Fmmm", "share_of_atoms": 0.667, "formation_energy_eV_per_atom": -0.564, "structure_is_by_analogy": true}, {"formula": "FrGe", "space_group": "P-43n", "share_of_atoms": 0.239, "formation_energy_eV_per_atom": -0.281, "structure_is_by_analogy": true}, {"formula": "Fr4Ge23", "space_group": "Pm-3n", "share_of_atoms": 0.095, "formation_energy_eV_per_atom": -0.087, "structure_is_by_analogy": true}], "energy_above_that_mixture_meV_per_atom": -27}, "notes_on_the_results": {"notes": ["Through its 4 P, Ge shares edges with 2 Ge. That count leaves out Fr.", "The formation energy is relative to bcc Fr (a calculated form, as the solid has never been made), diamond Ge and black P (measured enthalpies usually start from red P or else from white P, which lies higher).", "The relaxed crystal is itself among the listed phases, one built by analogy with a form of Cs₂SiP₂.", "No moments survive from a start with parallel spins.", "The band gap is indirect, from the zone-boundary point k = (0, 1, 0) to a point near k = (0.36, 0, 0.36). The least direct gap lies at a point near k = (0.32, 0, 0.32). Here k is in the reciprocal axes of the conventional cell."]}, "run_times": {"relaxation_and_ground_state": ["The learned potential PET-MAD, first guess at the structure, which DFT may not use (10 atoms): 14 s on 4 vCPUs (AMD EPYC).", "r²SCAN+rVV10 single point, 2 runs (10 atoms): 55 s (16 k-points) and 2.0 min (32 k-points, spin-polarised) on 4 vCPUs (Intel Xeon).", "r²SCAN+rVV10 relaxation (10 atoms, 32 k-points, 7 steps): 4.8 min on 4 vCPUs (Intel Xeon).", "r²SCAN+rVV10 relaxation (10 atoms, 120 k-points, 2 steps): 13 s on 16 vCPUs (AMD EPYC).", "r²SCAN+rVV10 single point with band energies, 2 runs (10 atoms, 32 k-points): 20 s (bands at 44 k-points) and 30 s (bands at 61 k-points) on 16 vCPUs (Intel Xeon).", "r²SCAN+rVV10+SOC single point with band energies (10 atoms, 16 k-points, bands at 12 k-points): 59 s on 16 vCPUs (Intel Xeon).", "Together these used 64 vCPU-minutes."]}}